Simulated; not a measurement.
{"material": "Pn-3m Cu₂O(110) on Fddd Sc₂Te₃(001)", "family": "junctions of semiconductors and insulators", "design": {"substrate": "Sc2Te3", "film": "Cu2O", "fit": 1}, "method": "One abrupt interface between two stoichiometric slabs in vacuum, at 0 K, with the film strained to the substrate. Indices are on the axes of each space group's standard setting. Each crystal was relaxed beforehand in r²SCAN+rVV10 in VASP. The learned potential PET-MAD ranked its faces and endings, and with D3 chose the arrangement, and but for magnetic metals and some other magnets set the film's thinning and inner displacements and each slab's far face, which DFT holds as they are. r²SCAN+rVV10 in our DFT code (PAW, 480 eV, dipole correction) relaxed up to 6 Å on each side of the interface, and the same atoms of each slab alone, for up to three pairs of endings. The values are those of the pair with the highest work of separation less the cost of its two cuts, which is the potential's less what the bare slabs gain in DFT. That pair's bare film is then compared, by its shape, with a table, made once beforehand, of the substrates that this library's calculations relaxed for the same cut of its face. Here the most like of them lies clearly above the lowest in a cell that tiles this one, of those with no more paired anions. So the film is also started from that lowest slab, strained to fit, and relaxed and run in the same way as the search's. It ends 0.32 J/m² lower, so the work of separation, the film's bare levels and the dipole are that film's. The field that carries the film's band edges to the interface in the joined cell is still fitted with the search's own film. Band edges are those of the unstrained bulk crystals in HSE06, plus any spin–orbit shift, lined up by the atoms' potentials in each slab's middle, and followed to the interface along any field there. The spin–orbit shifts of Sc₂Te₃ are HSE06's own, on that build. They're how far the whole zone's edges move, against the mean potential, when the coupling is turned on. The spin–orbit shifts of Cu₂O are from r²SCAN in VASP.", "check_against_measurements": {"summary": "The valence offsets were compared with published measurements on 103 pairs, whatever face was measured, and the conduction offsets on 40, many of them derived from measured gaps. They were 0.91 and 0.93 eV off (root mean square). Half of the valence offsets were within 0.38 eV, but 19 missed by over 1 eV, and the worst by 3.9 eV. Sorted afterwards, those with a face that is said to be made neutral by a partly filled plane, or with a warning of a field, did no better than predicting no change, and those with a gap of over 6 eV were about 1.2 eV off. The work and the dipole are unchecked. About a fifth of the library was added after this comparison: most of its magnets, ordered alloys and semimetals, every crystal of over 24 atoms, and those with Pr, Nd or a noble gas.", "properties": {"valence offset": {"bar": "missed, with a mean error in a change of 0.92 eV, against a bar of 0.35 and 1.76 for predicting no change", "least_change_taken_as_resolved": "0.95 eV"}, "conduction offset": {"bar": "missed, with a mean error in a change of 0.70 eV, against a bar of 0.35 and 1.42 for predicting no change", "least_change_taken_as_resolved": "0.95 eV"}}}, "warnings": ["Nothing tests how far the two crystals would react in time, or whether this interface could be grown. Other faces, endings or oxygen contents can give very different values."], "caution": "Some of these results are doubtful; see the notes after them.", "substrate": {"formula": "Sc2Te3", "space_group": "Fddd", "lattice_lengths_A": [8.261, 11.688, 24.725], "face": "(001)", "cells_in_the_ending": 1, "outer_planes_before_relaxing": "ScTe₂, Sc₂Te₂ at 2.1 Å", "on_the_relaxed_bare_face": "each element's outermost atom lies at a depth of 0.0 Å for Te and 0.5 Å for Sc", "hse06_gap_eV": 0.27, "r2scan_rvv10_gap_without_spin_orbit_coupling_eV": 0.25, "spin_orbit_coupling_included": true, "bare_ionisation_energy_eV": 4.69, "bare_electron_affinity_eV": 4.42}, "film": {"formula": "Cu2O", "space_group": "Pn-3m", "lattice_lengths_A": [4.24, 4.24, 4.24], "face": "(110)", "cells_in_the_ending": 1, "outer_planes_before_relaxing": "Cu, Cu₂O₂ at 1.5 Å, Cu₂ at 3.0 Å (the cut goes through a plane of Cu₂, and leaves it partly filled, with Cu)", "on_the_relaxed_bare_face": "each element's outermost atom lies at a depth of 0.0 Å for O and 0.4 Å for Cu", "note": "The lattice lengths are the unstrained crystal's, and the bare levels the strained film's.", "hse06_gap_eV": 1.95, "r2scan_rvv10_gap_without_spin_orbit_coupling_eV": 0.79, "spin_orbit_coupling_included": true, "bare_ionisation_energy_eV": 5.76, "bare_electron_affinity_eV": 3.81}, "fit": "2 cells of Cu₂O(110) on 1 of Sc₂Te₃(001), with [1-1-1] along [110], in 48.3 Å² and 136 atoms; the film is strained by −2.5% and −2.6% in the plane and +4.3% along its normal", "values": {"valence_offset_eV": -0.82, "conduction_offset_eV": 0.87, "work_of_separation_J_per_m2": 1.11, "shortest_distance_across_A": 2.0, "interface_dipole_eV": 0.25, "alignment": "straddling (type I), with the lower conduction edge in Sc₂Te₃ and the higher valence edge in Sc₂Te₃"}, "standard_errors": {}, "definitions": {"valence_offset_eV": "The film's valence edge less the substrate's.", "conduction_offset_eV": "The film's conduction edge less the substrate's.", "work_of_separation_J_per_m2": "The energy to part the interface into two relaxed slabs, with the film still strained.", "shortest_distance_across_A": "The shortest distance between an atom of the substrate and one of the film.", "interface_dipole_eV": "How far joining raises the film's levels against the substrate's, from where a common vacuum level puts them."}, "search": ["the learned potential PET-MAD, with D3's dispersion, relaxed 32 placings, and has a work of separation of 1.52 J/m² for this one, against its own bare slabs", "Sc₂Te₃ ends, before relaxing and in one cell of its face, in ScTe₂, Sc₂Te₂ at 2.1 Å", "Cu₂O ends, before relaxing and in one cell of its face, in Cu, Cu₂O₂ at 1.5 Å, Cu₂ at 3.0 Å (the cut goes through a plane of Cu₂, and leaves it partly filled, with Cu)"], "other_endings": [], "bonding": "shortest distance across 2.00 Å (O–Sc, the film's atom first); contacts within 1.17 times their covalent radii and 0.7 Å of both atoms' shortest: O–Sc 2.1 per nm² at 2.00 Å, Cu–Te 8.3 per nm² at 2.44–2.76 Å", "structure": {"cell_A": [[7.156, 0.0, 0.0], [2.388, 6.746, 0.0], [0.0, 0.0, 61.44]], "symbols": "Te Te Sc Sc Te Te Sc Sc Te Te Te Te Sc Sc Te Te Sc Sc Te Te Te Te Sc Sc Te Te Sc Sc Te Te Te Te Sc Sc Te Te Sc Sc Te Te Cu Cu Cu O O Cu Cu Cu Cu O O Cu Cu Cu Cu O O Cu Cu Cu Cu O O Cu Cu Cu Cu O O Cu Cu Cu Cu O O Cu Cu Cu Cu O O Cu Cu Cu Cu O O Cu Cu Cu Cu O O Cu Cu Cu Cu O O Cu Cu Cu Cu O O Cu Cu Cu Cu O O Cu Cu Cu Cu O O Cu Cu Cu Cu O O Cu Cu Cu Cu O O Cu Cu Cu Cu O O Cu", "substrate_atoms": 40, "positions_from_the_learned_potential_A": [[7.02, 4.97, 6.81], [2.53, 1.78, 6.82], [4.77, 3.38, 7.36], [3.58, 0.0, 8.86], [6.02, 1.58, 9.07], [3.52, 5.17, 9.07], [8.35, 3.37, 8.86], [4.77, 3.38, 11.06], [2.4, 1.71, 10.99], [7.15, 5.04, 10.99], [3.58, 5.06, 13.06], [5.96, 1.69, 13.06], [1.19, 3.37, 13.09], [4.77, 3.37, 15.11], [7.14, 5.08, 15.12], [2.4, 1.66, 15.12], [2.39, 6.75, 15.13], [1.19, 3.37, 17.15], [5.96, 1.69, 17.18], [3.58, 5.06, 17.18], [2.39, 1.69, 19.24], [7.16, 5.06, 19.24], [0.0, -0.0, 19.27], [8.35, 3.37, 21.29], [3.6, 5.03, 21.3], [5.95, 1.71, 21.3], [5.97, 6.75, 21.31], [0.0, -0.0, 23.33], [7.16, 5.06, 23.36], [2.39, 1.69, 23.36], [5.96, 1.7, 25.36], [3.59, 5.04, 25.35], [3.58, 0.0, 25.44], [0.01, 0.01, 27.33], [2.44, 1.62, 27.62], [7.19, 5.0, 27.52], [4.75, 3.38, 27.36], [6.09, 6.56, 29.67], [3.55, 5.08, 29.4], [5.95, 1.7, 29.39], [6.4, 6.05, 54.63], [4.47, 1.4, 53.7], [4.28, 6.34, 53.7], [7.42, 4.63, 53.95], [3.87, 4.59, 53.83], [4.46, 3.76, 52.32], [6.96, 5.29, 52.24], [4.5, 6.26, 50.77], [4.48, 1.19, 50.77], [5.05, 2.94, 50.78], [6.33, 6.18, 50.76], [6.89, 5.39, 49.22], [4.5, 3.71, 49.21], [4.5, 1.17, 47.65], [4.5, 6.24, 47.65], [7.45, 4.61, 47.65], [3.95, 4.49, 47.65], [4.51, 3.71, 46.09], [6.89, 5.39, 46.09], [4.5, 6.23, 44.52], [4.5, 1.18, 44.52], [5.06, 2.92, 44.52], [6.33, 6.18, 44.52], [6.89, 5.39, 42.96], [4.5, 3.71, 42.96], [4.5, 1.17, 41.4], [4.5, 6.24, 41.4], [7.45, 4.61, 41.4], [3.95, 4.49, 41.4], [4.51, 3.71, 39.83], [6.89, 5.39, 39.83], [4.5, 6.23, 38.27], [4.5, 1.18, 38.27], [5.06, 2.92, 38.27], [6.33, 6.18, 38.27], [6.89, 5.39, 36.71], [4.5, 3.71, 36.71], [4.53, 1.22, 35.25], [4.46, 6.23, 35.25], [7.35, 4.75, 35.03], [3.84, 4.51, 35.22], [4.6, 3.61, 33.82], [7.01, 5.27, 33.25], [4.7, 5.98, 32.34], [4.73, 0.94, 32.33], [5.39, 2.69, 32.47], [6.44, 6.08, 31.6], [7.05, 0.29, 31.03], [1.63, 2.67, 54.63], [2.09, 4.78, 53.7], [6.66, 2.96, 53.7], [2.64, 1.26, 53.95], [6.25, 1.21, 53.83], [6.84, 0.39, 52.32], [2.19, 1.91, 52.24], [6.88, 2.89, 50.77], [2.09, 4.56, 50.77], [2.66, 6.31, 50.78], [1.56, 2.81, 50.76], [2.12, 2.02, 49.22], [6.89, 0.33, 49.21], [2.12, 4.55, 47.65], [6.89, 2.86, 47.65], [2.67, 1.23, 47.65], [6.33, 1.12, 47.65], [6.89, 0.33, 46.09], [2.12, 2.02, 46.09], [6.89, 2.86, 44.52], [2.12, 4.55, 44.52], [2.68, 6.29, 44.52], [1.56, 2.81, 44.52], [2.12, 2.02, 42.96], [6.89, 0.33, 42.96], [2.12, 4.55, 41.4], [6.89, 2.86, 41.4], [2.67, 1.23, 41.4], [6.33, 1.12, 41.4], [6.89, 0.33, 39.83], [2.12, 2.02, 39.83], [6.89, 2.86, 38.27], [2.12, 4.55, 38.27], [2.68, 6.29, 38.27], [1.56, 2.81, 38.27], [2.12, 2.02, 36.71], [6.89, 0.33, 36.71], [2.01, 4.6, 35.2], [6.88, 2.99, 35.19], [2.7, 1.19, 35.19], [6.35, 1.24, 35.22], [6.96, 0.22, 33.82], [2.31, 1.78, 33.49], [7.23, 2.61, 32.27], [2.3, 4.17, 32.26], [2.84, 5.93, 32.47], [1.85, 2.44, 31.87], [4.56, 3.56, 31.0]], "relaxed_positions_A": [[7.02, 4.97, 6.81], [2.53, 1.78, 6.82], [4.77, 3.38, 7.36], [3.58, 0.0, 8.86], [6.02, 1.58, 9.07], [3.52, 5.17, 9.07], [8.35, 3.37, 8.86], [4.77, 3.38, 11.06], [2.4, 1.71, 10.99], [7.15, 5.04, 10.99], [3.58, 5.06, 13.06], [5.96, 1.69, 13.06], [1.19, 3.37, 13.09], [4.77, 3.37, 15.11], [7.14, 5.08, 15.12], [2.4, 1.66, 15.12], [2.39, 6.75, 15.13], [1.19, 3.37, 17.15], [5.96, 1.69, 17.18], [3.58, 5.06, 17.18], [2.39, 1.69, 19.24], [7.16, 5.06, 19.24], [0.0, 0.0, 19.27], [8.35, 3.37, 21.29], [3.6, 5.03, 21.3], [5.95, 1.71, 21.3], [5.97, 6.75, 21.31], [0.0, 0.0, 23.33], [7.16, 5.06, 23.36], [2.39, 1.69, 23.36], [5.94, 1.7, 25.36], [3.59, 5.05, 25.36], [3.57, 0.0, 25.47], [0.0, 0.02, 27.37], [2.42, 1.64, 27.62], [7.18, 5.01, 27.53], [4.75, 3.38, 27.4], [6.07, 6.58, 29.72], [3.56, 5.09, 29.4], [5.94, 1.7, 29.4], [6.41, 6.05, 54.65], [4.48, 1.41, 53.71], [4.29, 6.34, 53.72], [7.43, 4.64, 53.97], [3.88, 4.59, 53.85], [4.47, 3.77, 52.34], [6.97, 5.29, 52.26], [4.51, 6.27, 50.79], [4.49, 1.2, 50.79], [5.06, 2.94, 50.8], [6.34, 6.19, 50.78], [6.9, 5.4, 49.23], [4.51, 3.71, 49.23], [4.51, 1.18, 47.67], [4.51, 6.24, 47.67], [7.46, 4.61, 47.67], [3.96, 4.5, 47.67], [4.52, 3.71, 46.11], [6.9, 5.4, 46.11], [4.51, 6.24, 44.54], [4.51, 1.18, 44.54], [5.07, 2.93, 44.54], [6.34, 6.19, 44.54], [6.9, 5.4, 42.98], [4.51, 3.71, 42.98], [4.51, 1.18, 41.42], [4.51, 6.24, 41.42], [7.46, 4.61, 41.42], [3.96, 4.5, 41.42], [4.52, 3.71, 39.85], [6.9, 5.4, 39.85], [4.51, 6.24, 38.29], [4.51, 1.18, 38.29], [5.07, 2.93, 38.29], [6.34, 6.19, 38.29], [6.9, 5.4, 36.73], [4.51, 3.71, 36.73], [4.54, 1.22, 35.22], [4.48, 6.23, 35.23], [7.35, 4.76, 35.04], [3.84, 4.51, 35.23], [4.63, 3.66, 33.81], [6.96, 5.33, 33.29], [4.65, 5.97, 32.34], [4.74, 0.98, 32.35], [5.43, 2.72, 32.46], [6.41, 6.11, 31.64], [7.16, 0.29, 30.98], [1.64, 2.68, 54.65], [2.1, 4.78, 53.71], [6.67, 2.97, 53.72], [2.65, 1.26, 53.97], [6.26, 1.22, 53.85], [6.85, 0.4, 52.34], [2.2, 1.92, 52.26], [6.89, 2.89, 50.79], [2.1, 4.57, 50.79], [2.67, 6.31, 50.8], [1.57, 2.82, 50.78], [2.13, 2.03, 49.23], [6.9, 0.34, 49.23], [2.13, 4.55, 47.67], [6.9, 2.87, 47.67], [2.68, 1.24, 47.67], [6.34, 1.13, 47.67], [6.9, 0.34, 46.11], [2.13, 2.03, 46.11], [6.9, 2.87, 44.54], [2.13, 4.56, 44.54], [2.69, 6.3, 44.54], [1.57, 2.81, 44.54], [2.13, 2.03, 42.98], [6.9, 0.34, 42.98], [2.13, 4.55, 41.42], [6.9, 2.87, 41.42], [2.68, 1.24, 41.42], [6.34, 1.13, 41.42], [6.9, 0.34, 39.85], [2.13, 2.03, 39.85], [6.9, 2.87, 38.29], [2.13, 4.56, 38.29], [2.69, 6.3, 38.29], [1.57, 2.81, 38.29], [2.13, 2.03, 36.73], [6.9, 0.34, 36.73], [2.01, 4.6, 35.2], [6.9, 2.99, 35.2], [2.71, 1.2, 35.2], [6.37, 1.24, 35.23], [6.92, 0.22, 33.81], [2.31, 1.77, 33.5], [7.27, 2.58, 32.25], [2.3, 4.12, 32.25], [2.78, 5.9, 32.46], [1.89, 2.38, 31.84], [4.51, 3.45, 30.95]], "largest_force_eV_per_A": 0.027}, "notes_on_the_results": {"warnings": ["Spin–orbit coupling may close or invert Sc₂Te₃'s gap, so its edges may be out by a few tenths of an eV.", "Cu₂O's bare levels, and so the dipole, are those of its partly filled plane, and may be far from a real surface's. So may the line-up, where the crystals hardly bond.", "Alone, the slab of Cu₂O has rearranged, moving an atom of Cu by 2.7 Å. Its bare levels are that slab's, and the work is measured against it.", "The joined cell is the search's own, and wasn't started again from the lower bare film, so it may not be the lowest. A lower one would have a higher work, and could have another line-up and dipole.", "The comparison with measurements had each search's own bare slabs and joined cell, so it doesn't test a work that is found this way.", "The comparison with measurements had no search of the whole zone, and took every spin–orbit shift from r²SCAN, so it doesn't test how the edges of Sc₂Te₃ are found here."]}, "run_times": ["structure search with the learned potential PET-MAD and D3 (136 atoms): 217 s on 16 vCPUs (Intel Xeon).", "r²SCAN+rVV10 potentials and edges of a bulk crystal in our DFT code, 2 runs (6 to 20 atoms): 6 to 26 s each on 16 vCPUs (AMD EPYC, Intel Xeon).", "HSE06 band edges of a bulk crystal in our DFT code (20 atoms): 36 s on 60 vCPUs (AMD EPYC).", "HSE06 band edges of a bulk crystal in our DFT code (6 atoms): 9 s on 16 vCPUs (AMD EPYC).", "r²SCAN+rVV10 relaxation of a slab in our DFT code, 3 runs (40 to 136 atoms): 71 to 1,313 s each on 16 vCPUs (AMD EPYC).", "r²SCAN+rVV10 single point of a slab in our DFT code, 3 runs (40 to 136 atoms): 40 to 314 s each on 16 vCPUs (AMD EPYC).", "r²SCAN+rVV10 relaxation of the film that starts from the table's slab in our DFT code (96 atoms): 573 s on 16 vCPUs (Intel Xeon).", "r²SCAN+rVV10 single point of the film that starts from the table's slab in our DFT code (96 atoms): 233 s on 16 vCPUs (Intel Xeon).", "HSE06 band edges of Sc₂Te₃, at listed points and over the zone, in our DFT code (20 atoms): 26 s on 16 vCPUs (AMD EPYC).", "HSE06 band edges of Sc₂Te₃ over the zone, without and with spin–orbit coupling, each started from r²SCAN, in our DFT code (20 atoms): 594 s on 16 vCPUs (Intel Xeon).", "HSE06 band edges of Cu₂O, at listed points and over the zone, in our DFT code (6 atoms): 9 s on 16 vCPUs (AMD EPYC)."]}